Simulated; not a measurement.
{"material": "amorphous Si₇₈La₂₂ oxynitride with 12% N", "family": "silicate, aluminate and oxynitride glasses", "design": {"Al": 0, "Mg": 0, "Sr": 0, "La": 22, "Y": 0, "Sc": 0, "Ta": 0, "Ti": 0, "nitrogen": 12}, "nominal_atomic_percent": {"Si": 28.03, "La": 7.91, "O": 56.38, "N": 7.69}, "method": "One small cell of this glass, which a learned potential quenched from the melt. r²SCAN in the DFT code relaxed the atoms without spin, in a cell whose volume the potential had set, and HSE06 was run on the result. A gap lies between a cell's highest filled and lowest empty levels at Γ, so tail and defect states count. The formation energy is from the elements' crystals and O₂ and N₂ molecules, with no correction. The quench is many orders of magnitude faster than any real melt's, and the glass has no hydrogen or pores, so a deposited film may be denser or lighter. This composition may crystallise, unmix or lose nitrogen when it is really melted.", "check_against_measurements": "None of these values has been checked against measurements.", "atoms_in_the_cell": {"La": 6, "N": 6, "O": 44, "Si": 22}, "shows_crystalline_order": false, "formation_energy_ev_per_atom": -2.814, "r2scan_gap_ev": 3.315, "hse06_gap_ev": 4.309, "relaxation": {"converged": true, "steps": 9, "energy_change_ev": -0.235, "largest_force_left_ev_per_angstrom": 0.051}, "structure_from_the_learned_potential": {"cubic_cell_side_angstrom": 10.407, "positions_angstrom": {"La": [[2.487, 1.68, 5.564], [6.937, 9.093, 4.624], [6.166, 2.47, 7.662], [2.842, 1.464, 9.71], [0.416, 5.622, 6.269], [0.817, 9.532, 7.226]], "N": [[8.705, 9.935, 6.194], [0.882, 7.64, 9.957], [8.032, 2.274, 5.65], [8.152, 7.439, 3.348], [8.857, 5.032, 4.903], [1.985, 5.216, 8.419]], "O": [[1.978, 7.601, 7.411], [8.988, 8.444, 8.554], [5.164, 3.009, 2.24], [8.989, 0.685, 0.119], [5.294, 5.118, 0.808], [9.871, 7.586, 6.386], [4.505, 8.674, 6.013], [3.501, 7.302, 9.593], [3.276, 2.865, 7.636], [0.646, 1.004, 8.91], [3.321, 4.869, 5.988], [1.694, 5.061, 3.987], [9.536, 3.189, 9.704], [2.995, 7.12, 4.569], [3.061, 10.385, 7.704], [4.482, 0.526, 1.617], [0.26, 1.355, 6.238], [8.701, 7.826, 0.636], [2.642, 8.915, 1.399], [9.771, 5.504, 2.496], [5.164, 9.172, 8.619], [8.454, 9.856, 2.437], [9.351, 5.889, 9.341], [4.742, 4.724, 8.536], [0.223, 8.413, 2.172], [1.128, 3.777, 1.735], [5.279, 2.036, 10.09], [1.607, 1.351, 1.072], [4.402, 5.172, 3.425], [6.093, 6.831, 9.439], [8.588, 1.423, 8.061], [5.317, 0.602, 6.576], [2.308, 9.724, 5.07], [7.172, 4.376, 9.396], [1.8, 6.363, 1.757], [8.985, 4.297, 7.369], [1.649, 2.085, 3.64], [4.395, 9.014, 3.419], [9.712, 1.847, 2.341], [7.159, 7.845, 6.461], [7.039, 4.976, 2.794], [6.521, 4.249, 6.395], [5.149, 8.546, 0.813], [7.07, 1.437, 1.685]], "Si": [[4.969, 7.968, 9.695], [0.94, 5.176, 2.475], [9.568, 7.459, 9.737], [9.021, 1.181, 6.394], [5.546, 1.759, 1.259], [1.404, 7.851, 1.209], [3.227, 5.528, 4.466], [0.924, 2.213, 2.224], [3.441, 8.648, 4.758], [8.992, 8.294, 2.176], [5.528, 4.596, 2.352], [8.597, 0.899, 1.673], [3.309, 4.504, 7.694], [9.618, 1.576, 9.328], [8.027, 3.947, 5.87], [4.147, 9.342, 1.81], [8.564, 8.406, 6.934], [2.097, 6.858, 8.852], [5.799, 5.264, 9.677], [8.397, 5.736, 3.448], [4.514, 9.78, 7.25], [8.773, 4.437, 8.984]]}}, "structure_relaxed_by_dft": {"cubic_cell_side_angstrom": 10.407, "positions_angstrom": {"La": [[2.457, 1.685, 5.49], [6.974, 9.292, 4.677], [6.188, 2.404, 7.643], [2.755, 1.684, 9.626], [0.358, 5.6, 6.299], [0.88, 9.514, 7.185]], "N": [[8.837, 9.943, 6.189], [0.905, 7.573, 10.003], [7.999, 2.24, 5.643], [8.119, 7.479, 3.365], [8.788, 5.039, 4.921], [2.072, 5.136, 8.476]], "O": [[1.891, 7.502, 7.459], [9.063, 8.418, 8.523], [5.18, 2.992, 2.306], [8.989, 0.686, 0.094], [5.284, 5.066, 0.807], [9.88, 7.576, 6.318], [4.457, 8.623, 6.065], [3.522, 7.288, 9.587], [3.41, 2.878, 7.503], [0.643, 0.979, 8.881], [3.327, 4.935, 5.986], [1.67, 5.036, 4.019], [9.554, 3.181, 9.688], [2.967, 7.13, 4.535], [3.105, 0.009, 7.727], [4.483, 0.519, 1.714], [0.298, 1.453, 6.237], [8.713, 7.81, 0.624], [2.643, 8.895, 1.456], [9.757, 5.572, 2.547], [5.189, 9.147, 8.627], [8.462, 9.864, 2.406], [9.377, 5.879, 9.282], [4.794, 4.73, 8.533], [0.208, 8.414, 2.185], [1.06, 3.81, 1.723], [5.187, 2.038, 10.143], [1.572, 1.39, 1.03], [4.379, 5.167, 3.418], [6.107, 6.826, 9.488], [8.609, 1.435, 8.034], [5.405, 0.499, 6.539], [2.311, 9.712, 5.046], [7.192, 4.372, 9.424], [1.805, 6.366, 1.824], [8.915, 4.234, 7.359], [1.622, 2.115, 3.587], [4.425, 9.01, 3.454], [9.671, 1.868, 2.326], [7.176, 7.923, 6.431], [7.01, 5.003, 2.815], [6.444, 4.185, 6.345], [5.138, 8.562, 0.831], [7.049, 1.417, 1.667]], "Si": [[4.982, 7.968, 9.72], [0.911, 5.192, 2.512], [9.588, 7.438, 9.73], [9.067, 1.21, 6.377], [5.514, 1.754, 1.287], [1.401, 7.844, 1.251], [3.205, 5.539, 4.463], [0.872, 2.237, 2.181], [3.457, 8.639, 4.777], [8.972, 8.292, 2.178], [5.52, 4.587, 2.363], [8.581, 0.898, 1.637], [3.386, 4.508, 7.661], [9.618, 1.568, 9.3], [7.962, 3.921, 5.843], [4.145, 9.343, 1.853], [8.607, 8.416, 6.905], [2.112, 6.788, 8.893], [5.82, 5.247, 9.691], [8.36, 5.784, 3.481], [4.531, 9.763, 7.265], [8.774, 4.419, 8.967]]}}, "run_times": ["a learned potential's quench at 7 K/ps in LAMMPS, 4 melts to a run, 4 runs (398 atoms): 4,233 to 5,279 s each on 4 vCPUs (AMD EPYC).", "a learned potential's quench of 6 small cells in LAMMPS (78 atoms): 196 s on 4 vCPUs (AMD EPYC).", "r²SCAN relaxation, 6 runs (78 atoms): 27 to 103 s each on 16 vCPUs (Intel Xeon).", "r²SCAN single point, 6 runs (78 atoms): 8 to 17 s each on 16 vCPUs (Intel Xeon).", "HSE06 single point, 6 runs (78 atoms): 17 to 45 s each on 16 vCPUs (Intel Xeon)."]}